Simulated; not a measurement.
{"formula": "RaTcH9", "space_group": "P6_3/mmc", "property": "orbital make-up of the electronic states", "method": {"name": "r²SCAN, with Löwdin's projections of the states", "program": "our DFT code", "known_error": "In our tests on 61 crystals, our DFT code and VASP agreed within 0.05 eV on a centre and 1 point on a share nine times in ten, but another choice of orbitals often changes a share by 10 to 60% of itself, and typically moves a centre by 0.1 eV, or by 0.3 for an early metal's d and 0.7 for a metal's p."}, "notes": ["Our DFT code projects the states on free atoms' orbitals, made orthogonal by Löwdin's method, and our own script averages over energy, so counts and shares are approximate.", "A shell's centre is the mean energy of the middle 80% of its filled states, over all its element's atoms, and its marks are the means around their 10% and 90% points. Its count includes its share of the bonds, so a formally empty shell has one too.", "Energies are from the valence-band top, and states are counted down to −12 eV. A shell may have gaps between its marks, so its centre is a mean and needn't be a level. Weight in a distant band can pull a mark far out, and the centre too.", "The shares of the highest filled and the lowest empty state are means over any states that are degenerate with them. Those within 0.3 eV can differ, since a flatter band nearby can outweigh that state.", "The rest of the states lies in shells that aren't named, such as most elements' outer s, or in no orbital, as between the atoms. Most metals' empty p shells aren't projected on, so their neighbours' counts and shares take in part of that weight.", "The empty d shell of Ra is projected on for the shares, and not for the counts.", "The d shell of Ra is wide enough to take in part of the neighbours' states, so its weight in the filled states can be too high.", "The values leave out spin–orbit coupling.", "The remaining notes are on the crystal's structure and ground state.", "Nearly all the compounds of Ra from which the hull is built are copies of like elements' compounds, so a missing competing phase is likelier than usual.", "The gap in r²SCAN is typically 20 to 30% too narrow, by our tests."], "values": {"filled_shells": {"Tc 4d": {"electrons_per_atom": 6.1, "centre_eV": -1.65, "lower_mark_eV": -2.3, "upper_mark_eV": -0.6}, "H 1s": {"electrons_per_atom": 1.2, "centre_eV": -1.57, "lower_mark_eV": -4.3, "upper_mark_eV": -0.4}}, "shares_within_0.3_eV_of_the_valence_band_top_percent": {"H 1s": 78, "Tc 4d": 14, "Ra 6d": 4, "the rest": 4}, "shares_within_0.3_eV_of_the_conduction_band_bottom_percent": {"Ra 6d": 42, "Tc 4d": 41, "H 1s": 15, "the rest": 2}, "shares_of_the_highest_filled_state_percent": {"H 1s": 90, "Tc 4d": 7, "the rest": 4}, "shares_of_the_lowest_empty_state_percent": {"Tc 4d": 45, "Ra 6d": 40, "H 1s": 13, "the rest": 2}}, "structure": {"cell": {"a": 5.325, "c": 9.906}, "sites": [["Ra", "2a", 0, 0, 0], ["Tc", "2c", "1/3", "2/3", 0.25], ["H", "6h", 0.1555, 0.311, 0.25], ["H", "12k", 0.4632, 0.9264, 0.1308]], "relaxed_in": "r²SCAN", "starting_structure": "a guess, made by putting other elements into another crystal's structure, with its cell estimated from like compounds, by learned potentials and a fit to DFT's volumes"}, "ground_state": {"method": "r²SCAN", "program": "our DFT code", "energy_above_hull_meV_per_atom": 0, "magnetic_order": "none"}, "run_times": {"this_property": ["Our DFT code, r²SCAN single point with density of states, 2 runs (22 atoms, 108 k-points, 864-point k-mesh for the density of states): 13 s each on 16 vCPUs (Intel Xeon).", "Of these, the runs added for the analysis of the shells (methods run: r²SCAN) used 3.5 vCPU-minutes.", "Of these, the runs added for the analysis of the band edges (methods run: r²SCAN) used 3.5 vCPU-minutes.", "A calculation may also rest on runs that weren't added for it."]}}